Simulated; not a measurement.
{"formula": "RaGa2GeS6", "space_group": "P1", "property": "band gap", "method": {"name": "HSE06, without phonons or spin–orbit coupling, but for the values that name the coupling", "program": "dft", "known_error": "In our tests on 150 semiconductors to which it gave 1 to 4 eV, HSE06 missed the measured gap by 0.3 eV on average, and was up to about 1 eV too narrow in ionic ones."}, "notes": ["The change that spin–orbit coupling makes to the gap is from HSE06 made self-consistent with it.", "The remaining notes are on the crystal's structure and ground state.", "Nearly all the compounds of Ra from which the hull is built are copies of like elements' compounds, so a missing competing phase is likelier than usual."], "structure": {"cell": {"a": 6.303, "b": 6.331, "c": 6.426, "alpha": 99.79, "beta": 102, "gamma": 99.52}, "sites": [["Ra", "1a", 0, 0, 0], ["Ga", "1a", 0.2059, 0.4794, 0.5968], ["Ga", "1a", 0.4659, 0.6181, 0.1842], ["Ge", "1a", 0.6199, 0.1968, 0.4569], ["S", "1a", 0.1346, 0.566, 0.2667], ["S", "1a", 0.3003, 0.1433, 0.5515], ["S", "1a", 0.4296, 0.7447, 0.8718], ["S", "1a", 0.5703, 0.2862, 0.1343], ["S", "1a", 0.7455, 0.8862, 0.4226], ["S", "1a", 0.8865, 0.4208, 0.7223]], "relaxed_in": "r²SCAN", "starting_structure": "a guess, made by putting other elements into another crystal's structure, with its cell estimated from like compounds, by learned potentials and a fit to DFT's volumes"}, "values": {"band_gap_eV": 3.82, "gap_type": "direct", "valence_top_at": "Γ", "conduction_bottom_at": "Γ", "least_direct_gap_eV": 3.82, "band_gap_with_spin_orbit_eV": 3.79, "least_direct_gap_with_spin_orbit_eV": 3.79}, "ground_state": {"method": "r²SCAN", "program": "dft", "energy_above_hull_meV_per_atom": 0, "band_gap_eV": 3.22, "band_gap_with_spin_orbit_eV": 3.2, "magnetic_order": "none"}, "run_times": {"this_property": ["HSE06 single point with band energies, 2 runs (10 atoms): 7 s (18 k-points, bands at 1 k-point) and 20 s (3×3×3 k-mesh, bands at 11 k-points) on 16 vCPUs.", "HSE06+SOC single point with band energies (10 atoms, 18 k-points, bands at 1 k-point): 5.0 min on 32 vCPUs (Intel Xeon).", "Together these used 2.8 vCPU-hours."]}}